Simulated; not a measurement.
{"series": "Reactions with SiHCl3 in the gas: silylation, by its H–SiCl3, at a precursor's I", "what_changes": "the precursor, which may be a fragment of one or the product of its earlier exchanges, and may never have been made", "about": "These values are gathered from the members' own records, and the series may have further members that aren't given here. A pair of members is compared in the methods that have both. The methods disagree on it if two put it in opposite orders, each by more than any stated margin, and it's otherwise too close to tell if one is within that margin. Signs are counted likewise. A percentage is null where the mean size is within the margin. Agreement between methods doesn't show that they're right.", "quantities": [{"quantity": "the reaction's enthalpy at 298 K, in kJ/mol", "methods_and_checks": ["Single points in def2-TZVPD in PySCF, on ωB97X-D3(BJ) structures (or in a few cases ωB97X-V's) that the learned potential OrbMol-v2 proposed, with harmonic thermal terms. Each is one reaction of free molecules in the gas, which was listed by rule, and the pair may react faster in another way. Against measurements on small molecules, ωB97M-V missed three of our five marks. Its reaction enthalpies are off by 7 kJ/mol on average (8%) in 27 cases with no transition metal, which passed, and by 20 (24%) in 14 with one, which missed. Its 16 rates of abstraction are off threefold on average, which passed. Its 12 other rates are off twentyfold, and their changes between like cases by 106%, which missed. The worst are its only two of transition metals: Ti(NMe2)4 with NH3 is ten million times too slow, for no known reason, and Fe(CO)4 with H2, which changes spin, 20,000 times too fast. Its 20 activation energies are off by 7 kJ/mol (42%), which missed. In that order CCSD(T), which lacks that Ti case, is off by 6%, 16%, elevenfold, eightfold and 21%. Four more cases have no calculated rate. Nearly all the rates are of silanes and germanes, and none is of Mo, W, Ru, Rh or Ir, nor of an exchange between centres, a silylation, an addition to an oxo or a transfer of O."], "members": [{"member": "CuI + SiHCl3 → Cu(SiCl3) + HI", "ωB97M-V": 93.6, "PW6B95-D3(BJ)": 90.9, "PBE0-D3(BJ)": 87.6, "r²SCAN-D4": 81.2}, {"member": "HfI4 + SiHCl3 → Hf(SiCl3)I3 + HI", "note": "Its own record has doubts.", "ωB97M-V": 173.2, "PW6B95-D3(BJ)": 169.1, "PBE0-D3(BJ)": 169.0, "r²SCAN-D4": 178.4}, {"member": "MoI4 + SiHCl3 → Mo(SiCl3)I3 + HI (MoI4 as a triplet) (Mo(SiCl3)I3 as a triplet)", "ωB97M-V": 79.1, "PW6B95-D3(BJ)": 86.2, "PBE0-D3(BJ)": 81.8, "r²SCAN-D4": 96.0}, {"member": "MoO2I2 + SiHCl3 → MoO2(SiCl3)I + HI", "note": "Its own record has doubts.", "ωB97M-V": 112.0, "PW6B95-D3(BJ)": 117.6, "PBE0-D3(BJ)": 113.6, "r²SCAN-D4": 125.9}, {"member": "NbI5 + SiHCl3 → Nb(SiCl3)I4 + HI", "ωB97M-V": 74.8, "PW6B95-D3(BJ)": 79.2, "PBE0-D3(BJ)": 78.6, "r²SCAN-D4": 93.8}, {"member": "SiH2I2 + SiHCl3 → SiH2ISiCl3 + HI", "ωB97M-V": 75.2, "PW6B95-D3(BJ)": 71.7, "PBE0-D3(BJ)": 66.5, "r²SCAN-D4": 71.9}, {"member": "TaI5 + SiHCl3 → Ta(SiCl3)I4 + HI", "note": "Its own record has doubts.", "ωB97M-V": 92.8, "PW6B95-D3(BJ)": 91.2, "PBE0-D3(BJ)": 93.4, "r²SCAN-D4": 106.8}, {"member": "TiI4 + SiHCl3 → Ti(SiCl3)I3 + HI", "note": "Its own record has doubts.", "ωB97M-V": 132.3, "PBE0-D3(BJ)": 140.6, "r²SCAN-D4": 160.3}], "agreement": {"margin": 4.0, "all methods": {"on_each_member's_sign": {"agree": 8, "disagree": 0}, "on_each_pair's_order": {"agree": 22, "disagree": 2, "too_close_to_tell": 4}}, "PBE0-D3(BJ) against ωB97M-V": {"on_each_member's_sign": {"agree": 8, "disagree": 0}, "on_each_pair's_order": {"agree": 24, "disagree": 0, "too_close_to_tell": 4}, "mean_difference": -0.238, "mean_absolute_difference_as_percent_of_the_mean_size": 4.3, "mean_absolute_difference_in_changes_between_members_as_percent_of_their_mean_size": 17.7}, "r²SCAN-D4 against ωB97M-V": {"on_each_member's_sign": {"agree": 8, "disagree": 0}, "on_each_pair's_order": {"agree": 22, "disagree": 2, "too_close_to_tell": 4}, "mean_difference": 10.2, "mean_absolute_difference_as_percent_of_the_mean_size": 13.5, "mean_absolute_difference_in_changes_between_members_as_percent_of_their_mean_size": 40.0}, "PW6B95-D3(BJ) against ωB97M-V": {"on_each_member's_sign": {"agree": 7, "disagree": 0}, "on_each_pair's_order": {"agree": 18, "disagree": 0, "too_close_to_tell": 3}, "mean_difference": 0.743, "mean_absolute_difference_as_percent_of_the_mean_size": 4.1, "mean_absolute_difference_in_changes_between_members_as_percent_of_their_mean_size": 15.4}}}, {"quantity": "the enthalpy of the fastest path's highest saddle over the free reactants at 298 K, in kJ/mol", "methods_and_checks": ["Single points in def2-TZVPD in PySCF, on ωB97X-D3(BJ) structures (or in a few cases ωB97X-V's) that the learned potential OrbMol-v2 proposed, with harmonic thermal terms. Each is one reaction of free molecules in the gas, which was listed by rule, and the pair may react faster in another way. Against measurements on small molecules, ωB97M-V missed three of our five marks. Its reaction enthalpies are off by 7 kJ/mol on average (8%) in 27 cases with no transition metal, which passed, and by 20 (24%) in 14 with one, which missed. Its 16 rates of abstraction are off threefold on average, which passed. Its 12 other rates are off twentyfold, and their changes between like cases by 106%, which missed. The worst are its only two of transition metals: Ti(NMe2)4 with NH3 is ten million times too slow, for no known reason, and Fe(CO)4 with H2, which changes spin, 20,000 times too fast. Its 20 activation energies are off by 7 kJ/mol (42%), which missed. In that order CCSD(T), which lacks that Ti case, is off by 6%, 16%, elevenfold, eightfold and 21%. Four more cases have no calculated rate. Nearly all the rates are of silanes and germanes, and none is of Mo, W, Ru, Rh or Ir, nor of an exchange between centres, a silylation, an addition to an oxo or a transfer of O."], "members": [{"member": "CuI + SiHCl3 → Cu(SiCl3) + HI", "ωB97M-V": 87.0, "PW6B95-D3(BJ)": 73.7, "PBE0-D3(BJ)": 58.1, "r²SCAN-D4": 16.8}, {"member": "HfI4 + SiHCl3 → Hf(SiCl3)I3 + HI", "note": "Its own record has doubts.", "ωB97M-V": 181.4, "PW6B95-D3(BJ)": 158.5, "PBE0-D3(BJ)": 162.1, "r²SCAN-D4": 179.1}, {"member": "MoI4 + SiHCl3 → Mo(SiCl3)I3 + HI (MoI4 as a triplet) (Mo(SiCl3)I3 as a triplet)", "ωB97M-V": 132.2, "PW6B95-D3(BJ)": 112.1, "PBE0-D3(BJ)": 102.2, "r²SCAN-D4": 114.0}, {"member": "MoO2I2 + SiHCl3 → MoO2(SiCl3)I + HI", "note": "Its own record has doubts.", "ωB97M-V": 166.7, "PW6B95-D3(BJ)": 158.6, "PBE0-D3(BJ)": 149.8, "r²SCAN-D4": 163.2}, {"member": "NbI5 + SiHCl3 → Nb(SiCl3)I4 + HI", "ωB97M-V": 101.0, "PW6B95-D3(BJ)": 82.9, "PBE0-D3(BJ)": 82.0, "r²SCAN-D4": 103.6}, {"member": "SiH2I2 + SiHCl3 → SiH2ISiCl3 + HI", "ωB97M-V": 238.1, "PW6B95-D3(BJ)": 214.6, "PBE0-D3(BJ)": 203.6, "r²SCAN-D4": 207.3}, {"member": "TaI5 + SiHCl3 → Ta(SiCl3)I4 + HI", "note": "Its own record has doubts.", "ωB97M-V": 113.6, "PW6B95-D3(BJ)": 95.1, "PBE0-D3(BJ)": 93.9, "r²SCAN-D4": 113.3}, {"member": "TiI4 + SiHCl3 → Ti(SiCl3)I3 + HI", "note": "Its own record has doubts.", "ωB97M-V": 191.3, "PBE0-D3(BJ)": 171.0, "r²SCAN-D4": 196.2}], "agreement": {"margin": 4.0, "all methods": {"on_each_member's_sign": {"agree": 8, "disagree": 0}, "on_each_pair's_order": {"agree": 26, "disagree": 0, "too_close_to_tell": 2}}, "PBE0-D3(BJ) against ωB97M-V": {"on_each_member's_sign": {"agree": 8, "disagree": 0}, "on_each_pair's_order": {"agree": 28, "disagree": 0}, "mean_difference": -23.6, "mean_absolute_difference_as_percent_of_the_mean_size": 15.6, "mean_absolute_difference_in_changes_between_members_as_percent_of_their_mean_size": 11.9}, "r²SCAN-D4 against ωB97M-V": {"on_each_member's_sign": {"agree": 8, "disagree": 0}, "on_each_pair's_order": {"agree": 27, "disagree": 0, "too_close_to_tell": 1}, "mean_difference": -14.7, "mean_absolute_difference_as_percent_of_the_mean_size": 11.0, "mean_absolute_difference_in_changes_between_members_as_percent_of_their_mean_size": 42.8}, "PW6B95-D3(BJ) against ωB97M-V": {"on_each_member's_sign": {"agree": 7, "disagree": 0}, "on_each_pair's_order": {"agree": 20, "disagree": 0, "too_close_to_tell": 1}, "mean_difference": -17.8, "mean_absolute_difference_as_percent_of_the_mean_size": 12.2, "mean_absolute_difference_in_changes_between_members_as_percent_of_their_mean_size": 10.1}}}]}